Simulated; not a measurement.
{"film": "amorphous Ga₂O₃", "defect": "one added F", "series": "Added F atoms in amorphous Ga₂O₃, from site to site", "method": "Plane-wave PAW DFT in our DFT code, at the one k-point (¼, ¼, ¼) and at the film's own fixed lattice. r²SCAN found the structures, with the middle of a smooth cutoff at 330 eV in the searches and then at 540 eV. HSE06, DD-PBE0 and HISS are single points at those structures, at 510 eV. DD-PBE0 has 1/ε∞ = 0.307 of exact exchange, by the film's calculated ε∞, and HISS is a double range-separated hybrid. An even number of electrons was relaxed without spin, and then tested for a lower magnetic state in r²SCAN, but not in the hybrids. \"HSE06, relaxed\" is no single point, but has each structure converged again in HSE06. At each charge DFT relaxed starting structures about the site. Where a first round of those gave a form of the wanted sort, with an even number of electrons, a learned potential proposed more. The lowest form of that sort was taken, which needn't be the lowest in the cell. Where hops were searched, it then settled, step by step, into any lower minimum that it reaches with its charge kept, either over less than 0.2 eV or, if that minimum is no hop away, by a way no higher than its lowest hop. The film wasn't annealed about it. Only the ion F⁻ was searched, between the film's atoms or in the place of an O that it pushes out. The first starts lay within about 3.5 Å of the chosen O, and were followed wherever they relaxed to. A hop moves the defect by over 1.5 Å, or changes which anions are bonded to each other. It keeps its charge all the way, and in r²SCAN has a barrier back of at least 0.15 eV. Ways on which the charge leaves for a band weren't aimed at, and don't count. A move of under 2.5 Å counts only if the ion both loses a metal and gains one. Changing places with an O was hardly searched. A hop may only cross the void that it's in, and leaving that can take several times as much, so the lowest doesn't show how mobile it is. A hop's barrier is r²SCAN's highest saddle over the start, with no zero-point energy or correction for images. Where it has several, those within 0.1 eV of that one were tested too, and some lower ones, as where its prefactor is large. Its rate adds the waiting time over any of them that lengthens the wait by a quarter or more in some method. An untested one may still be the slowest. A rate is along that one way, and counts no time in any minimum but the start. A hop's end may fall further. A single hop may be undone, so these aren't the activation energies of diffusion. Climbing-image nudged elastic bands (NEBs) ran towards the likeliest neighbouring minima. A saddle was sought at each hump, and any that converged was relaxed down both sides, until saddles, or NEBs with no hump, joined the two ends, or a few rounds had run. The lowest hops found are given, with each sort of end in turn. Rates are from harmonic transition-state theory with quantum modes and no thermal expansion, times Skodje and Truhlar's tunnelling factor for a parabolic barrier. A prefactor is one saddle's rate divided by exp(−barrier/kT), so it includes the zero-point energy, which the barrier leaves out. Every method's rate has r²SCAN's prefactor, in which any other mode within 15 cm⁻¹ of zero counts as 15. The modes are the whole cell's, at the lower cutoff. Structures and charges are r²SCAN's. A way that was still unjoined after a few rounds of NEBs was dropped, unless those put it under every joined hop, in which case more were run. In, Ga and Zn count as bonded to O, F or N within 2.65, 2.35 and 2.5 Å, and to Cl within 0.35 more. Two anions are bonded within 2.1 Å, or 2.3 with Cl. A metal's count of O leaves out an added O₂. Its bond to O is broken or made if it passes that length by 0.15 Å on both sides.", "film's_making": "The film is modelled by 8 cubic, periodic and stoichiometric cells of 180 atoms, with no surface and no hydrogen of their own. A learned potential cooled each from a melt, at 10 K/ps from 1,900 to 700 K, at no pressure. r²SCAN relaxed the cells to zero pressure, though a cube keeps a shear stress of about 1 GPa, and aged them: it put a vacancy (neutral, and +2) or a proton at each O, or a hydride beside each metal atom, relaxed, undid that and relaxed again, and kept any form that was over 0.04 eV lower with no O–O or metal–metal bond. A wider search can still find lower ones. A sputtered or ALD film isn't made so, and its structure may differ.", "known_errors": "At 14 sites of seven such defects in two compositions, r²SCAN's search was repeated with about twice the starts and paths. Two, of F and Cl in an O's place, found lower starts and hadn't ended. Of the others' 14 lowest barriers, eight stayed within 0.05 eV, and six fell, by 3 to 23%, so a lower hop is often missed. Converged again in cells four times as large, in r²SCAN at the lower cutoff, 13 barriers moved by 0.06 eV (root mean square; 4% of their mean), and one of them by about 20%. Another, which moves 26 atoms, didn't converge there. At the same structures, 94 r²SCAN barriers, none of them O₂'s, differed in VASP by 0.05 eV (root mean square; 4% of their mean), and the oxide ion's by 9%. Against the RPA at the same structures, 131 barriers of F, Cl, N₂ and the oxide ion differed by 8% in r²SCAN, 4% in HSE06, 5% in DD-PBE0 and 14% in HISS (root mean squares, over their mean of 1.3 eV). These defects' prefactors weren't tested, and nor was the harmonic approximation.", "lab_check": "We know of no measured barrier or rate that is surely this defect's, so these values are unchecked.", "cell": {"atoms": "Ga72 O108", "side_Å": 12.96, "film's_density_g/cm³": 5.26}, "site": "cell 8, site 83, an O that was chosen at random, apart from its cell's others", "charges": [{"charge": "−1", "start": {"it_is": "a fluoride ion", "its_anions": [{"atom": "F", "its_metals_(and_how_many_O_each_has)": "Ga at 2.05 Å (5 O), Ga at 2.05 Å (4 O)", "Bader_charge_e": -0.81}]}, "search": "21 relaxations at neighbouring places, 37 NEBs and 29 saddles, some of which may be the same", "hops": [{"hop": "F moves to another place", "its_move_Å": 2.35, "its_metals": {"kept": "Ga", "lost": "Ga", "gained": "Ga"}, "saddles_on_the_way": 1, "film's_change": {"furthest_move": "F by 2.35 Å", "move_over_0.5_Å": "1 F and 1 O"}, "saddle": {"its_unstable_mode_moves_most": "F", "its_anions": [{"atom": "F", "its_metals_(and_how_many_O_each_has)": "Ga at 1.84 Å (4 O)", "Bader_charge_e": -0.78}], "atoms_within_3.5_Å_of_the_moving_F_xyz": "F 0.00 0.00 0.00; Ga 0.62 0.03 -1.73; O 2.31 0.57 -0.68; O -1.37 -0.31 -2.08; Ga -2.35 0.88 -1.00; O 1.83 0.58 1.92; O -1.88 1.89 0.52; Ga 1.77 2.01 0.62; Ga 2.74 -0.67 0.84; O -2.96 -0.84 -0.12; O -0.16 -2.24 2.12; Ga -2.05 -1.91 -1.41; O 1.04 -1.54 -2.64; Ga -0.71 3.22 -0.23; O -1.41 2.40 -1.79; O 0.41 3.06 1.46; O 0.75 1.24 -3.17", "imaginary_wavenumber_cm⁻¹": 90}, "end": {"it_is": "a fluoride ion", "its_anions": [{"atom": "F", "its_metals_(and_how_many_O_each_has)": "Ga at 1.97 Å (4 O), Ga at 2.06 Å (5 O)", "Bader_charge_e": -0.8}]}, "end_over_the_start_eV": {"r²SCAN": 0.28, "HSE06": 0.27, "DD-PBE0": 0.26, "HISS": 0.26, "HSE06, relaxed": 0.28}, "barrier_eV": {"r²SCAN": 0.46, "HSE06": 0.46, "DD-PBE0": 0.49, "HISS": 0.54, "HSE06, relaxed": 0.47}, "barrier's_range_across_methods": {"eV": 0.08, "percent_of_their_mean": 16}, "zero-point_change_eV": -0.02, "rates": {"100 °C": {"prefactor_THz": 10.0, "log10_of_the_rate_per_second": {"r²SCAN": 6.8, "HSE06": 6.7, "DD-PBE0": 6.4, "HISS": 5.7, "HSE06, relaxed": 6.7}, "range_in_decades": 1.1}, "250 °C": {"prefactor_THz": 9.4, "log10_of_the_rate_per_second": {"r²SCAN": 8.5, "HSE06": 8.5, "DD-PBE0": 8.3, "HISS": 7.8, "HSE06, relaxed": 8.5}, "range_in_decades": 0.8}, "400 °C": {"prefactor_THz": 9.2, "log10_of_the_rate_per_second": {"r²SCAN": 9.5, "HSE06": 9.5, "DD-PBE0": 9.3, "HISS": 8.9, "HSE06, relaxed": 9.4}, "range_in_decades": 0.6}}}, {"hop": "F moves to another place", "its_move_Å": 4.27, "its_metals": {"kept": "none", "lost": "Ga2", "gained": "Ga3"}, "saddles_on_the_way": 5, "film's_change": {"furthest_move": "F by 4.27 Å", "move_over_0.5_Å": "1 F and 2 O", "bonds_broken": "1 Ga–O", "bonds_made": "3 Ga–O"}, "saddle": {"its_unstable_mode_moves_most": "F", "its_anions": [{"atom": "F", "its_metals_(and_how_many_O_each_has)": "Ga at 1.94 Å (4 O)", "Bader_charge_e": -0.82}], "atoms_within_3.5_Å_of_the_moving_F_xyz": "F 0.00 0.00 0.00; Ga 1.33 1.37 0.34; Ga -0.37 -0.92 2.18; O -2.04 0.05 1.26; O 2.12 0.41 -1.07; Ga -2.43 -0.21 -0.49; O 1.50 -0.44 2.26; O -0.18 -2.50 1.14; O 0.47 2.03 1.85; Ga 2.23 -1.40 -1.07; Ga -1.37 1.67 2.04; Ga -0.70 -2.83 -0.57; O -1.95 -1.75 -1.40; O 0.84 -2.52 -1.60; O -2.30 1.03 -1.89; O 0.97 2.88 -0.84; O -0.11 -0.42 -3.30", "imaginary_wavenumber_cm⁻¹": 78}, "end": {"it_is": "a fluoride ion", "its_anions": [{"atom": "F", "its_metals_(and_how_many_O_each_has)": "Ga at 1.87 Å (3 O), Ga at 2.18 Å (4 O), Ga at 2.35 Å (4 O)", "Bader_charge_e": -0.79}]}, "end_over_the_start_eV": {"r²SCAN": 0.41, "HSE06": 0.33, "DD-PBE0": 0.28, "HISS": 0.21, "HSE06, relaxed": 0.33}, "barrier_eV": {"r²SCAN": 0.89, "HSE06": 0.88, "DD-PBE0": 0.9, "HISS": 0.92, "HSE06, relaxed": 0.89}, "barrier's_range_across_methods": {"eV": 0.04, "percent_of_their_mean": 4}, "zero-point_change_eV": -0.02, "other_saddles_that_slow_it": [{"over_r²SCAN's_highest_eV": {"r²SCAN": -0.02, "HSE06": -0.07, "DD-PBE0": -0.15, "HISS": -0.26}, "imaginary_wavenumber_cm⁻¹": 100, "zero-point_change_eV": 0.05, "prefactor_THz": {"100 °C": 0.63, "250 °C": 0.87, "400 °C": 1.0}}, {"over_r²SCAN's_highest_eV": {"r²SCAN": -0.03, "HSE06": -0.07, "DD-PBE0": -0.11, "HISS": -0.19}, "imaginary_wavenumber_cm⁻¹": 93, "zero-point_change_eV": 0.02, "prefactor_THz": {"100 °C": 1.3, "250 °C": 1.6, "400 °C": 1.7}}, {"over_r²SCAN's_highest_eV": {"r²SCAN": -0.05, "HSE06": -0.07, "DD-PBE0": -0.1, "HISS": -0.14}, "imaginary_wavenumber_cm⁻¹": 61, "zero-point_change_eV": 0.0, "prefactor_THz": {"100 °C": 1.4, "250 °C": 1.6, "400 °C": 1.6}}], "rates": {"100 °C": {"prefactor_THz": 5.1, "log10_of_the_rate_per_second": {"r²SCAN": -0.2, "HSE06": 0.3, "DD-PBE0": 0.4, "HISS": 0.3, "HSE06, relaxed": 0.3}, "range_in_decades": 0.7}, "250 °C": {"prefactor_THz": 4.8, "log10_of_the_rate_per_second": {"r²SCAN": 3.2, "HSE06": 3.6, "DD-PBE0": 3.8, "HISS": 3.8, "HSE06, relaxed": 3.6}, "range_in_decades": 0.5}, "400 °C": {"prefactor_THz": 4.7, "log10_of_the_rate_per_second": {"r²SCAN": 5.1, "HSE06": 5.5, "DD-PBE0": 5.6, "HISS": 5.7, "HSE06, relaxed": 5.4}, "range_in_decades": 0.5}}, "notes": ["Its rates count the other saddles given too, while the barrier and the prefactor beside them are those of r²SCAN's highest alone. A height over it is from single points at both saddles, as the search left them, with spin tested only at a narrow gap. Relaxed HSE06 takes HSE06's."]}], "barriers_of_the_other_hops_that_were_found,_in_r²SCAN_at_the_lower_cutoff_eV": [1.1, 1.74, 1.75, 1.82, 1.84], "notes": ["r²SCAN's search also met a minimum 0.12 eV under the start, with the defect 5.2 Å away and 3 of the atoms moved by over 0.5 Å."]}], "note_on_the_runs": "A run of rough relaxations has up to four, with the time of all and the steps of the longest.", "run_times": ["rough r²SCAN relaxations of a search, in our DFT code, 6 runs (181 atoms): 220 to 1,178 s each on 4 vCPUs (AMD EPYC, Intel Xeon).", "rough r²SCAN bands, with their saddles and descents, in our DFT code, 37 runs (181 atoms): 304 to 5,262 s each on 4 vCPUs (AMD EPYC, AMD EPYC 9755, Intel Xeon).", "r²SCAN saddle search and single point, in our DFT code, 2 runs (181 atoms): 455 to 843 s each on 8 vCPUs (AMD EPYC 9755, Intel Xeon).", "single points in HSE06, DD-PBE0, HISS, with the search for lower states, in our DFT code, 4 runs (181 atoms): 38 to 39 s each on one H100.", "HSE06 saddle search and single point, in our DFT code, 2 runs (181 atoms): 28 to 30 s each on one H100.", "r²SCAN relaxation and single point, in our DFT code, 2 runs (181 atoms): 266 s each on 8 vCPUs (AMD EPYC).", "HSE06 relaxation and single point, in our DFT code, 2 runs (181 atoms): 21 to 22 s each on one H100.", "the whole cell's rough r²SCAN force constants, by finite differences, in our DFT code, 6 runs (181 atoms): 220 to 260 s each on one H100.", "single points in r²SCAN, HSE06, DD-PBE0, HISS, with the search for lower states, in our DFT code, 4 runs (181 atoms): 51 to 59 s each on one H100."]}